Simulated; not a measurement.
{"series": "Pairs of B on a site of Si with a defect on a site of C in 3C-SiC, at the charge 0", "what_changes": "the partner", "about": "These values are gathered from the members' own records, and the series may have further members that aren't given here. A pair of members is compared in the methods that have both. The methods disagree on it if two put it in opposite orders, each by more than any stated margin, and it's otherwise too close to tell if one is within that margin. Signs are counted likewise. A percentage is null where the mean size is within the margin. Agreement between methods doesn't show that they're right.", "quantities": [{"quantity": "the relaxation volume, in Å³", "methods_and_checks": ["Plane-wave PAW DFT, from supercells' stresses, with each method on its own lattice. Against measurements, and as a share of their mean size, HSE06 missed the volumes of 12 dopants in Si, Ge, GaAs and diamond by 20% on average, the pressure shifts of 16 levels in Si, Ge, GaAs and InP by 19%, and the traceless dipoles of 6 defects in Si and diamond by 26%, with every clear sign right. Most of those levels' shifts are largely the band's own. No other host was checked, and so no oxide or nitride."], "members": [{"member": "B on a site of C", "HSE06": 0.0, "DD-r²SCAN": 0.2, "r²SCAN": 0.0}, {"member": "N on a site of C", "HSE06": -7.1, "DD-r²SCAN": -7.0, "r²SCAN": -7.0}], "agreement": {"margin": 0.7, "all methods": {"on_each_member's_sign": {"agree": 1, "disagree": 0, "too_close_to_tell": 1}, "on_each_pair's_order": {"agree": 1, "disagree": 0}}, "DD-r²SCAN against HSE06": {"on_each_member's_sign": {"agree": 1, "disagree": 0, "too_close_to_tell": 1}, "on_each_pair's_order": {"agree": 1, "disagree": 0}, "mean_difference": 0.15, "mean_absolute_difference_as_percent_of_the_mean_size": 4.2, "mean_absolute_difference_in_changes_between_members_as_percent_of_their_mean_size": 1.4}, "r²SCAN against HSE06": {"on_each_member's_sign": {"agree": 1, "disagree": 0, "too_close_to_tell": 1}, "on_each_pair's_order": {"agree": 1, "disagree": 0}, "mean_difference": 0.05, "mean_absolute_difference_as_percent_of_the_mean_size": 1.4, "mean_absolute_difference_in_changes_between_members_as_percent_of_their_mean_size": 1.4}}}]}